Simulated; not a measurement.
{"series": "The cleavage of LiNbO3-type crystals on (0 1 -1 2)", "what_changes": "the crystal", "about": "These values are gathered from the members' own records, and the series may have further members that aren't given here. A pair of members is compared in the methods that have both. The methods disagree on it if two put it in opposite orders, each by more than any stated margin, and it's otherwise too close to tell if one is within that margin. Signs are counted likewise. A percentage is null where the mean size is within the margin. Agreement between methods doesn't show that they're right.", "quantities": [{"quantity": "the lowest relaxed work of separation, in J/m²", "methods_and_checks": ["The work of separation is the energy to part the crystal at a cut, per unit area, and so is the sum of the two new faces' energies. The rigid one moves the two sides apart with no atom relaxed, and the traction is its slope with the opening. r²SCAN relaxed a member in VASP 6.6.1 (a patched build), and any other functional is a single point on its structures, strained to its own lattice but for HSE06 and r²SCAN+rVV10. On the cases calculated so far, the main method missed its check against published measurements, most of them taken from abstracts or at second hand: Griffith's toughness was off by 31% (0.18 MPa√m) at the median of 37 measured planes of brittle crystals, and too low in 25, and the order was right in 92% of the pairs whose measurements differ by over 30%. The plane of lowest toughness was one that is seen to cleave most readily in 36 of 47 crystals."], "members": [{"member": "LiNbO3", "note": "The clean slab's relaxation reaches its held middle, whose bonds changed by up to 2.7% and whose forces reach 1.5 eV/Å. So a thicker slab may give a lower work. The cut's two faces differ, and charge or a field can pass between them through so thin a slab. The work may then depend on its thickness. ", "r2SCAN": 1.8, "PBEsol": 1.652, "r2SCAN+rVV10": 2.19, "HSE06": 1.569}, {"member": "LiTaO3", "note": "The clean slab's relaxation reaches its held middle, whose bonds changed by up to 5.2% and whose forces reach 3.3 eV/Å. So a thicker slab may give a lower work. The cut's two faces differ, and charge or a field can pass between them through so thin a slab. The work may then depend on its thickness. The rigid cut has no gap, as is usual for a polar cut, whose work may be much lower with a stepped cut in a larger cell than was searched.", "r2SCAN": 2.27, "PBEsol": 2.08, "r2SCAN+rVV10": 2.69, "HSE06": 2.02}], "agreement": {"margin": 0.03, "all methods": {"on_each_member's_sign": {"agree": 2, "disagree": 0}, "on_each_pair's_order": {"agree": 1, "disagree": 0}}, "PBEsol against r2SCAN": {"on_each_member's_sign": {"agree": 2, "disagree": 0}, "on_each_pair's_order": {"agree": 1, "disagree": 0}, "mean_difference": -0.169, "mean_absolute_difference_as_percent_of_the_mean_size": 8.3, "mean_absolute_difference_in_changes_between_members_as_percent_of_their_mean_size": 8.9}, "r2SCAN+rVV10 against r2SCAN": {"on_each_member's_sign": {"agree": 2, "disagree": 0}, "on_each_pair's_order": {"agree": 1, "disagree": 0}, "mean_difference": 0.405, "mean_absolute_difference_as_percent_of_the_mean_size": 19.9, "mean_absolute_difference_in_changes_between_members_as_percent_of_their_mean_size": 6.4}, "HSE06 against r2SCAN": {"on_each_member's_sign": {"agree": 2, "disagree": 0}, "on_each_pair's_order": {"agree": 1, "disagree": 0}, "mean_difference": -0.241, "mean_absolute_difference_as_percent_of_the_mean_size": 11.8, "mean_absolute_difference_in_changes_between_members_as_percent_of_their_mean_size": 4.0}}}, {"quantity": "the rigid work of separation, in J/m²", "methods_and_checks": ["The work of separation is the energy to part the crystal at a cut, per unit area, and so is the sum of the two new faces' energies. The rigid one moves the two sides apart with no atom relaxed, and the traction is its slope with the opening. r²SCAN relaxed a member in VASP 6.6.1 (a patched build), and any other functional is a single point on its structures, strained to its own lattice but for HSE06 and r²SCAN+rVV10. On the cases calculated so far, the main method missed its check against published measurements, most of them taken from abstracts or at second hand: Griffith's toughness was off by 31% (0.18 MPa√m) at the median of 37 measured planes of brittle crystals, and too low in 25, and the order was right in 92% of the pairs whose measurements differ by over 30%. The plane of lowest toughness was one that is seen to cleave most readily in 36 of 47 crystals."], "members": [{"member": "LiNbO3", "note": "The clean slab's relaxation reaches its held middle, whose bonds changed by up to 2.7% and whose forces reach 1.5 eV/Å. So a thicker slab may give a lower work. The cut's two faces differ, and charge or a field can pass between them through so thin a slab. The work may then depend on its thickness. ", "r2SCAN": 2.69, "PBEsol": 2.52, "r2SCAN+rVV10": 3.05}, {"member": "LiTaO3", "note": "The clean slab's relaxation reaches its held middle, whose bonds changed by up to 5.2% and whose forces reach 3.3 eV/Å. So a thicker slab may give a lower work. The cut's two faces differ, and charge or a field can pass between them through so thin a slab. The work may then depend on its thickness. The rigid cut has no gap, as is usual for a polar cut, whose work may be much lower with a stepped cut in a larger cell than was searched.", "r2SCAN": 3.66, "PBEsol": 3.41, "r2SCAN+rVV10": 4.03}], "agreement": {"margin": 0.03, "all methods": {"on_each_member's_sign": {"agree": 2, "disagree": 0}, "on_each_pair's_order": {"agree": 1, "disagree": 0}}, "PBEsol against r2SCAN": {"on_each_member's_sign": {"agree": 2, "disagree": 0}, "on_each_pair's_order": {"agree": 1, "disagree": 0}, "mean_difference": -0.21, "mean_absolute_difference_as_percent_of_the_mean_size": 6.6, "mean_absolute_difference_in_changes_between_members_as_percent_of_their_mean_size": 8.2}, "r2SCAN+rVV10 against r2SCAN": {"on_each_member's_sign": {"agree": 2, "disagree": 0}, "on_each_pair's_order": {"agree": 1, "disagree": 0}, "mean_difference": 0.365, "mean_absolute_difference_as_percent_of_the_mean_size": 11.5, "mean_absolute_difference_in_changes_between_members_as_percent_of_their_mean_size": 1.0}}}, {"quantity": "the peak of the rigid traction, in GPa", "methods_and_checks": ["The work of separation is the energy to part the crystal at a cut, per unit area, and so is the sum of the two new faces' energies. The rigid one moves the two sides apart with no atom relaxed, and the traction is its slope with the opening. r²SCAN relaxed a member in VASP 6.6.1 (a patched build), and any other functional is a single point on its structures, strained to its own lattice but for HSE06 and r²SCAN+rVV10. On the cases calculated so far, the main method missed its check against published measurements, most of them taken from abstracts or at second hand: Griffith's toughness was off by 31% (0.18 MPa√m) at the median of 37 measured planes of brittle crystals, and too low in 25, and the order was right in 92% of the pairs whose measurements differ by over 30%. The plane of lowest toughness was one that is seen to cleave most readily in 36 of 47 crystals."], "members": [{"member": "LiNbO3", "note": "The clean slab's relaxation reaches its held middle, whose bonds changed by up to 2.7% and whose forces reach 1.5 eV/Å. So a thicker slab may give a lower work. The cut's two faces differ, and charge or a field can pass between them through so thin a slab. The work may then depend on its thickness. ", "r2SCAN": 19.2, "PBEsol": 18.7, "r2SCAN+rVV10": 20.5}, {"member": "LiTaO3", "note": "The clean slab's relaxation reaches its held middle, whose bonds changed by up to 5.2% and whose forces reach 3.3 eV/Å. So a thicker slab may give a lower work. The cut's two faces differ, and charge or a field can pass between them through so thin a slab. The work may then depend on its thickness. The rigid cut has no gap, as is usual for a polar cut, whose work may be much lower with a stepped cut in a larger cell than was searched.", "r2SCAN": 25.2, "PBEsol": 24.1, "r2SCAN+rVV10": 26.5}], "agreement": {"margin": 0.3, "all methods": {"on_each_member's_sign": {"agree": 2, "disagree": 0}, "on_each_pair's_order": {"agree": 1, "disagree": 0}}, "PBEsol against r2SCAN": {"on_each_member's_sign": {"agree": 2, "disagree": 0}, "on_each_pair's_order": {"agree": 1, "disagree": 0}, "mean_difference": -0.8, "mean_absolute_difference_as_percent_of_the_mean_size": 3.6, "mean_absolute_difference_in_changes_between_members_as_percent_of_their_mean_size": 10.0}, "r2SCAN+rVV10 against r2SCAN": {"on_each_member's_sign": {"agree": 2, "disagree": 0}, "on_each_pair's_order": {"agree": 1, "disagree": 0}, "mean_difference": 1.3, "mean_absolute_difference_as_percent_of_the_mean_size": 5.9, "mean_absolute_difference_in_changes_between_members_as_percent_of_their_mean_size": 0.0}}}, {"quantity": "Griffith's toughness at its least, in MPa√m", "methods_and_checks": ["The work of separation is the energy to part the crystal at a cut, per unit area, and so is the sum of the two new faces' energies. The rigid one moves the two sides apart with no atom relaxed, and the traction is its slope with the opening. r²SCAN relaxed a member in VASP 6.6.1 (a patched build), and any other functional is a single point on its structures, strained to its own lattice but for HSE06 and r²SCAN+rVV10. On the cases calculated so far, the main method missed its check against published measurements, most of them taken from abstracts or at second hand: Griffith's toughness was off by 31% (0.18 MPa√m) at the median of 37 measured planes of brittle crystals, and too low in 25, and the order was right in 92% of the pairs whose measurements differ by over 30%. The plane of lowest toughness was one that is seen to cleave most readily in 36 of 47 crystals."], "members": [{"member": "LiNbO3", "note": "The clean slab's relaxation reaches its held middle, whose bonds changed by up to 2.7% and whose forces reach 1.5 eV/Å. So a thicker slab may give a lower work. The cut's two faces differ, and charge or a field can pass between them through so thin a slab. The work may then depend on its thickness. ", "r2SCAN": 0.56}, {"member": "LiTaO3", "note": "The clean slab's relaxation reaches its held middle, whose bonds changed by up to 5.2% and whose forces reach 3.3 eV/Å. So a thicker slab may give a lower work. The cut's two faces differ, and charge or a field can pass between them through so thin a slab. The work may then depend on its thickness. The rigid cut has no gap, as is usual for a polar cut, whose work may be much lower with a stepped cut in a larger cell than was searched.", "r2SCAN": 0.75}]}]}